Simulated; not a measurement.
{"property": "how strain changes a point defect's energies", "host": "wurtzite GaN", "formula": "GaN", "defect": "Li on a site of Ga", "symbol": "Li_Ga", "method": "Plane-wave PAW DFT, in a supercell of 300 sites with one k-point at Γ, Gaussian smearing of 0.01 eV and no symmetry, at 0 K and without vibrations, dispersion or spin–orbit coupling. Each charge starts from its own lowest site, structure and spin, which a search of many sites, rebonded shapes and random moves had found in r²SCAN and HSE06, without strain and with an older build. HSE06 relaxed the atoms to 0.005 eV/Å without strain, and to 0.01 at each strain of the series. DD-r²SCAN and r²SCAN each moved the atoms again, without strain. Each method has its own lattice and elastic constants, and its cutoff's middle is 510 eV in HSE06, 570 eV in DD-r²SCAN and 570 eV in r²SCAN. DD-r²SCAN is a dielectric-dependent global hybrid on r²SCAN, whose 18.4% of exact exchange is the inverse of r²SCAN's optical permittivity. G₀W₀ gives only the slope of the host's gap, on r²SCAN's orbitals and lattice and among 6×6×2 k-points, and warned that its gap or screening isn't converged. Each relaxed cell was searched for lower electronic states, with an open shell's net spin held. A strained one starts from the unstrained structure and magnetic order, so another form may come lower under strain. Dipoles come from the stress less the perfect supercell's, averaged over the defect's own symmetry. Charged formation energies have Kumagai and Oba's correction, with r²SCAN's static permittivity and its slope in the strain. Their dipoles take the band edge's own slope, in place of the program's estimated offset.", "known_error": "Against measurements, and as a share of their mean size, HSE06 missed the volumes of 12 dopants in Si, Ge, GaAs and diamond by 20% on average, the pressure shifts of 16 levels in Si, Ge, GaAs and InP by 19%, and the traceless dipoles of 6 defects in Si and diamond by 26%, with every clear sign right. Most of those levels' shifts are largely the band's own. No other host was checked, and so no oxide or nitride.", "definitions": "Strain and stress are positive in tension. The conventional cell's a lies along x and its b in the plane of x and y, and tensors are listed as xx, yy, zz, yz, xz and xy. The elastic dipole is minus the formation energy's slope in the strain, with the atoms' chemical potentials fixed. The relaxation volume is that energy's slope in the pressure, where 1 Å³ is 6.24 meV/GPa. It's the crystal's change of volume at a fixed number of sites. An atom's listed neighbours are only its nearest, and may leave out bonds that are over about a tenth longer. A charged defect's values depend on where its electrons go, and have the Fermi level tied to the valence band's top unless they name the conduction band. Where a strain splits either edge, dipoles and slopes take its mean, while the series takes the highest valence state and the lowest conduction one. Under biaxial strain the crystal is a film on the named plane with a free face, and under uniaxial stress a bar along the named direction with free sides, both by linear elasticity. Slopes are for the printed orientation under each equivalent plane or direction. The series takes at each sign the one that lowers the energy most, as if the defect could turn. Each charge is oriented and turned by itself, so the difference of two charges' printed slopes needn't be a level's. The values hold only for the printed form and its copies under the host's symmetry. Any form on an unlike site or along an unlike bond (basal instead of along c, or the reverse) wasn't strained, though it can lie close in energy and have slopes of the other sign.", "notes": ["By the search it can also take the charge +1, at which it wasn't strained."], "host_crystal": {"space_group": "P6_3mc", "a_b_c_Å": {"HSE06": [3.185, 3.185, 5.178], "DD-r²SCAN": [3.171, 3.171, 5.157], "r²SCAN": [3.184, 3.184, 5.184]}, "volume_per_atom_Å3": {"HSE06": 11.37, "DD-r²SCAN": 11.23, "r²SCAN": 11.38}, "bulk_modulus_GPa": {"HSE06": 199, "DD-r²SCAN": 209, "r²SCAN": 196}, "elastic_constants_in_HSE06_GPa": {"C11": 368, "C12": 134, "C13": 96, "C33": 402, "C44": 101, "C66": 117}, "band_gap_eV": {"HSE06": 3.22, "DD-r²SCAN": 3.81, "r²SCAN": 2.37}, "gap_under_pressure_meV_per_GPa": {"HSE06": 38.6, "DD-r²SCAN": 37.6, "r²SCAN": 35.7, "G₀W₀": 46.2}, "dipole_to_add_per_unit_charge_for_the_conduction_band_in_HSE06_eV": [5.9, 5.9, 11.2, 0.0, 0.0, 0.0]}, "states": [{"charge": 0, "net_spin_μB": 2, "structure_in_HSE06": {"point_group_within_0.04_Å": "m", "in_words": "One Li has 2 N at 1.91 Å and 1 N at 2.25 Å, and lies 0.20 Å from a site of Ga, which in the perfect crystal has 4 neighbours at a mean 1.95 Å. The largest moments, in μB, are 0.68 on N and 0.66 on N.", "nearest_atoms_Å": ["Li 0.00 0.00 0.00", "N 1.53 -1.03 -0.49", "N -0.13 1.84 -0.49", "N -1.89 -1.09 -0.56", "N -0.11 -0.07 2.33"]}, "Bader_charges_and_volumes_in_HSE06": "Li +0.87 e and 3.2 Å³; the perfect host's Ga +1.69 e and 9.1 Å³; the perfect host's N -1.69 e and 13.7 Å³", "elastic_dipole_eV": {"HSE06": [4.3, 6.1, 3.2, 0.2, 0.4, -1.5], "DD-r²SCAN": [4.5, 6.3, 3.3, 0.2, 0.4, -1.5], "r²SCAN": [1.6, 4.0, 0.5, 0.2, 0.3, -2.1]}, "relaxation_volume_Å3": {"HSE06": 3.6, "DD-r²SCAN": 3.6, "r²SCAN": 1.7}, "slopes_of_the_formation_energy": {"meV_per_%_of_biaxial_strain": {"(0 0 1)": {"HSE06": -88, "DD-r²SCAN": -93, "r²SCAN": -54}}, "meV_per_%_of_strain_under_uniaxial_stress": {"[1 0 0], [1 1 0]": {"HSE06": -18, "DD-r²SCAN": -19, "r²SCAN": -2}, "[0 1 0]": {"HSE06": -53, "DD-r²SCAN": -55, "r²SCAN": -50}}}}, {"charge": -1, "net_spin_μB": 1, "structure_in_HSE06": {"point_group_within_0.04_Å": "3m", "in_words": "One Li has 3 N at 1.96 Å, and lies 0.25 Å from a site of Ga, which in the perfect crystal has 4 neighbours at a mean 1.95 Å. The largest moments, in μB, are 0.70 on N.", "nearest_atoms_Å": ["Li 0.00 0.00 0.00", "N 1.66 -0.96 -0.39", "N 0.00 1.92 -0.39", "N -1.66 -0.96 -0.39", "N 0.00 0.00 2.45"]}, "Bader_charges_and_volumes_in_HSE06": "Li +0.87 e and 3.0 Å³", "elastic_dipole_eV": {"HSE06": [3.6, 3.6, 2.5, 0.0, 0.0, 0.0], "DD-r²SCAN": [3.7, 3.7, 2.5, 0.0, 0.0, 0.0], "r²SCAN": [2.7, 2.7, 0.9, 0.0, 0.0, 0.0]}, "relaxation_volume_Å3": {"HSE06": 2.6, "DD-r²SCAN": 2.5, "r²SCAN": 1.7}, "relaxation_volume_with_the_Fermi_level_at_the_conduction_band_Å3": {"HSE06": -3.6, "DD-r²SCAN": -3.5, "r²SCAN": -4.0}, "slopes_of_the_formation_energy": {"meV_per_%_of_biaxial_strain": {"(0 0 1)": {"HSE06": -60, "DD-r²SCAN": -61, "r²SCAN": -50}}, "meV_per_%_of_strain_under_uniaxial_stress": {"[1 0 0], [1 1 0], [0 1 0]": {"HSE06": -20, "DD-r²SCAN": -21, "r²SCAN": -17}}}}, {"charge": -2, "net_spin_μB": 0, "structure_in_HSE06": {"point_group_within_0.1_Å": "3m", "in_words": "One Li has 4 N at 2.04 to 2.05 Å, and lies on a site of Ga, which in the perfect crystal has 4 neighbours at a mean 1.95 Å.", "nearest_atoms_Å": ["Li 0.00 0.00 0.00", "N 1.67 -0.96 -0.66", "N 0.00 1.93 -0.66", "N -1.67 -0.96 -0.66", "N 0.00 0.00 2.05"]}, "Bader_charges_and_volumes_in_HSE06": "Li +0.87 e and 3.0 Å³", "elastic_dipole_eV": {"HSE06": [0.9, 0.9, 5.1, 0.0, 0.0, 0.0], "DD-r²SCAN": [0.8, 0.8, 5.2, 0.0, 0.0, 0.0], "r²SCAN": [0.0, 0.0, 4.7, 0.0, 0.0, 0.0]}, "relaxation_volume_Å3": {"HSE06": 1.9, "DD-r²SCAN": 1.7, "r²SCAN": 1.3}, "relaxation_volume_with_the_Fermi_level_at_the_conduction_band_Å3": {"HSE06": -10.5, "DD-r²SCAN": -10.3, "r²SCAN": -10.1}, "slopes_of_the_formation_energy": {"meV_per_%_of_biaxial_strain": {"(0 0 1)": {"HSE06": 6, "DD-r²SCAN": 10, "r²SCAN": 22}}, "meV_per_%_of_strain_under_uniaxial_stress": {"[1 0 0], [1 1 0], [0 1 0]": {"HSE06": 2, "DD-r²SCAN": 3, "r²SCAN": 8}}}}], "levels": [{"transition": "(0/-1)", "above_the_valence_band_eV": {"HSE06": 0.63, "DD-r²SCAN": 0.89, "r²SCAN": 0.33}, "growth_of_its_distance_from_the_valence_band_meV_per_GPa": {"HSE06": -6, "DD-r²SCAN": -7, "r²SCAN": 0}, "growth_of_its_distance_from_the_conduction_band_meV_per_GPa": {"HSE06": 45, "DD-r²SCAN": 45, "r²SCAN": 35}}, {"transition": "(-1/-2)", "above_the_valence_band_eV": {"HSE06": 1.18, "DD-r²SCAN": 1.46, "r²SCAN": 0.72}, "growth_of_its_distance_from_the_valence_band_meV_per_GPa": {"HSE06": -5, "DD-r²SCAN": -5, "r²SCAN": -3}, "growth_of_its_distance_from_the_conduction_band_meV_per_GPa": {"HSE06": 43, "DD-r²SCAN": 42, "r²SCAN": 38}}], "agreement_of_the_methods": "Each of the defect's volumes and slopes has 3 methods. Of the 15 that aren't close to zero, they differ on the sign of 1 (the shift of (0/-1) from the valence band), and their range is a median 31% of the largest size. They differ on the order of the charges' volumes.", "series_in_HSE06": {"hydrostatic_pressure": {"volume_change_%": [-1.5, 0.0, 1.5], "pressure_GPa": [3.09, 0.0, -2.88], "band_gap_eV": [3.341, 3.225, 3.11], "charge_0": {"change_in_formation_energy_meV": [62, 0, -72], "mean_distance_from_Li_to_its_2_nearest_N_Å": [1.901, 1.912, 1.921]}, "charge_-1": {"change_in_formation_energy_meV": [44, 0, -53], "mean_distance_from_Li_to_its_3_nearest_N_Å": [1.943, 1.959, 1.975]}, "charge_-2": {"change_in_formation_energy_meV": [29, 0, -39], "mean_distance_from_Li_to_its_4_nearest_N_Å": [2.019, 2.04, 2.06]}, "(0/-1)_above_the_valence_band_eV": [0.614, 0.632, 0.651], "(-1/-2)_above_the_valence_band_eV": [1.17, 1.185, 1.2]}, "biaxial_strain_on_(0 0 1)": {"strain_%": [-2.0, -1.0, 0.0, 1.0, 2.0], "stress_GPa": [-9.77, -4.71, 0.0, 4.37, 8.4], "volume_change_per_unit_strain": 1.52, "band_gap_eV": [3.321, 3.282, 3.225, 3.094, 2.944], "rise_of_the_valence_top_beyond_its_mean_slope_meV": [15, 4, 0, 62, 137], "charge_0": {"change_in_formation_energy_meV": [132, 77, 0, -98, -216], "mean_distance_from_Li_to_its_2_nearest_N_Å": [1.884, 1.897, 1.912, 1.927, 1.941]}, "charge_-1": {"change_in_formation_energy_meV": [81, 50, 0, -127, -278], "mean_distance_from_Li_to_its_3_nearest_N_Å": [1.911, 1.935, 1.959, 1.985, 2.011]}, "charge_-2": {"change_in_formation_energy_meV": [-77, -23, 0, -125, -291], "mean_distance_from_Li_to_its_4_nearest_N_Å": [1.996, 2.017, 2.04, 2.062, 2.085]}, "(0/-1)_above_the_valence_band_eV": [0.582, 0.605, 0.632, 0.604, 0.571], "(-1/-2)_above_the_valence_band_eV": [1.027, 1.112, 1.185, 1.187, 1.171]}, "uniaxial_stress_along_[1 0 0]_unless_another_is_named": {"strain_%": [-1.0, 0.0, 1.0], "stress_GPa": [-3.15, 0.0, 3.02], "volume_change_per_unit_strain": 0.52, "band_gap_eV": [3.206, 3.225, 3.166], "rise_of_the_valence_top_beyond_its_mean_slope_meV": [39, 0, 36], "charge_0": {"direction": ["[1 0 0]", null, "[0 1 0]"], "change_in_formation_energy_meV": [11, 0, -56], "mean_distance_from_Li_to_its_2_nearest_N_Å": [1.909, 1.912, 1.921]}, "charge_-1": {"change_in_formation_energy_meV": [-21, 0, -58], "mean_distance_from_Li_to_its_3_nearest_N_Å": [1.951, 1.959, 1.968]}, "charge_-2": {"change_in_formation_energy_meV": [-83, 0, -72], "mean_distance_from_Li_to_its_4_nearest_N_Å": [2.032, 2.04, 2.047]}, "(0/-1)_above_the_valence_band_eV": [0.6, 0.632, 0.63], "(-1/-2)_above_the_valence_band_eV": [1.123, 1.185, 1.172]}}, "run_times": ["HSE06 relaxation and search for lower states of the perfect supercell, in the DFT code (300 atoms): 44 s on one H100.", "HSE06 relaxation and search for lower states, in the DFT code, 3 runs (300 atoms): 46 to 56 s each on one H200.", "HSE06 relaxations and searches for lower states under strain of the perfect supercell, in the DFT code, 4 runs (300 atoms): 83 to 145 s each on one H200.", "HSE06 relaxations and searches for lower states under strain, in the DFT code, 2 runs (300 atoms): 288 to 314 s each on one H200.", "HSE06 relaxations and searches for lower states under strain, in the DFT code (300 atoms): 327 s on one H100.", "DD-r²SCAN relaxation and search for lower states of the perfect supercell, in the DFT code (300 atoms): 58 s on one H200.", "DD-r²SCAN relaxation and search for lower states, in the DFT code (300 atoms): 73 s on one H100.", "DD-r²SCAN relaxation and search for lower states, in the DFT code, 2 runs (300 atoms): 65 to 66 s each on one H200.", "r²SCAN relaxation and search for lower states of the perfect supercell, in the DFT code (300 atoms): 103 s on 32 vCPUs (AMD EPYC).", "r²SCAN relaxation and search for lower states, in the DFT code, 3 runs (300 atoms): 112 to 227 s each on 32 vCPUs (AMD EPYC, Intel Xeon)."]}